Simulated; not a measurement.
{"formula": "InNb6S8", "space_group": "P-3", "property": "Bader charges", "method": {"name": "r²SCAN, with Bader's analysis of the density", "program": "our DFT code", "known_error": "In our tests on over 100 crystals, our DFT code's and VASP's mean charges of an element differed by 0.01 e in the median, and by about 0.3 e at most, in perchlorates, where our DFT code's match a calculation with all the electrons."}, "notes": ["Sites are numbered by element in the order of the structure's list, and are given only where an element's atoms differ by 0.05 e or more.", "A Bader charge is not an oxidation state: in a salt it's usually smaller, and in an alloy it also counts how the atoms share the space.", "Our own script averages the atoms' charges, and gives any maximum of the density on a bond between two like atoms of a non-metal or metalloid to those atoms.", "Electrons between the atoms, as in an electride, count as an atom's unless the density has a maximum there."], "structure": {"cell": {"a": 9.716, "c": 3.366}, "sites": [["In", "1a", 0, 0, 0], ["Nb", "6g", 0.1093, 0.4857, 0.2493], ["S", "2d", "1/3", "2/3", 0.7495], ["S", "6g", 0.0587, 0.713, 0.2515]], "relaxed_in": "r²SCAN", "starting_structure": "a guess, made by putting other elements into another crystal's structure, and relaxing or resizing it with learned potentials"}, "values": {"mean_charges_e": {"In": 0.63, "Nb": 1.38, "S": -1.11}, "charges_of_unlike_sites_e": {"S1": -1.26, "S2": -1.07}, "mean_basin_volumes_Å3": {"In": 27.2, "Nb": 13.3, "S": 21.0}}, "ground_state": {"method": "r²SCAN", "program": "our DFT code", "energy_above_hull_meV_per_atom": 0, "magnetic_order": "none"}, "notes_on_the_results": {"notes": ["The remaining notes are on the crystal's structure and ground state.", "The crystal's relaxation began in space group P3 with 15 atoms in the primitive cell, and ended within 0.03 Å of the higher symmetry of space group P-3."]}, "run_times": {"this_property": ["Our DFT code, r²SCAN single point with Bader charges (15 atoms, 375 k-points): 26 s on 16 vCPUs (AMD EPYC)."]}}